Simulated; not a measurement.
{"series": "Competing phases: perovskite CaTiO₃ with 6 M for Ca and 6 Zr for Ti in 8 formula units, with its cations in a quasi-random order, stress-free", "what_changes": "M", "about": "These values are gathered from the members' own records, and the series may have further members that aren't given here. A pair of members is compared in the methods that have both. The methods disagree on it if two put it in opposite orders, each by more than any stated margin, and it's otherwise too close to tell if one is within that margin. Signs are counted likewise. A percentage is null where the mean size is within the margin. Agreement between methods doesn't show that they're right.", "quantities": [{"quantity": "its energy over the compounds into which it could split, in meV per formula unit", "methods_and_checks": ["DFT in VASP at 0 K, in small ordered cells, from structures that the learned potential PET-MAD proposed. Each functional has its own relaxations, but for HSE06, which is on the r²SCAN+rVV10 structures. For such cells it has no check against measurements. A doped cell is one arrangement in one shape of cell, either of which can decide the sign of a change."], "members": [{"member": "Ba", "note": "As the cell repeats, its remaining Ca and Ti atoms form endless rows of sites under 4 Å apart. ", "r²SCAN+rVV10": 228.5, "PBEsol": 188.4, "LDA": 208.3, "HSE06": 210.8}, {"member": "Sr", "note": "As the cell repeats, its remaining Ca and Ti atoms form endless rows of sites under 4 Å apart. "}]}]}